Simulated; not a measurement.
{"series": "Diffusion of Cu along grain boundaries of Ir (fcc)", "what_changes": "the boundary", "about": "These values are gathered from the members' own records, and the series may have further members that aren't given here. A pair of members is compared in the methods that have both. The methods disagree on it if two put it in opposite orders, each by more than any stated margin, and it's otherwise too close to tell if one is within that margin. Signs are counted likewise. A percentage is null where the mean size is within the margin. Agreement between methods doesn't show that they're right.", "quantities": [{"quantity": "activation energy in the easiest direction, in eV", "methods_and_checks": ["r²SCAN forms and saddles in the DFT code, from a learned potential's search, with the other methods as single points on those structures, scaled to their own lattices. They're at 0 K, with one defect in a small periodic cell. Each activation energy counts from the lowest state in its own cell, so a boundary that binds the mover can have a higher one than the crystal and still carry more. H, B, C, N and O were made to travel only as interstitials. This sort missed its lab check, of activation energies in metals. Differences between guests in one metal were off by 0.41 eV, or 148% of their measured size. Differences between metals' self-diffusion were off by 0.50 eV, or 54% of their measured size. Most guests' measurements are of the triple product, which includes segregation, and were compared with the route's top over the guest in the perfect crystal. The median of three of our higher-energy boundaries stood for a polycrystal. Each was taken in its easiest direction, though a real polycrystal needs the harder ones too."], "members": [{"member": "Σ3 (111)[1-10] symmetric tilt boundary", "r²SCAN": 3.45, "PBEsol": 3.8, "RPBE": 3.25}, {"member": "Σ11 (113)[1-10] symmetric tilt boundary", "r²SCAN": 2.72, "PBEsol": 2.98, "RPBE": 2.51}, {"member": "Σ3 (112)[1-10] symmetric tilt boundary", "r²SCAN": 3.19, "PBEsol": 3.38, "RPBE": 2.88}, {"member": "Σ9 (221)[1-10] symmetric tilt boundary", "r²SCAN": 2.4, "PBEsol": 2.44, "RPBE": 2.33}, {"member": "Σ5 (001) twist boundary", "r²SCAN": 2.41, "PBEsol": 2.52, "RPBE": 2.2}, {"member": "Σ7 (321)[-111] symmetric tilt boundary", "r²SCAN": 2.62, "PBEsol": 2.64, "RPBE": 2.41}, {"member": "Σ9 (114)[1-10] symmetric tilt boundary", "r²SCAN": 2.49, "PBEsol": 2.7, "RPBE": 2.33}, {"member": "Σ5 (210)[001] symmetric tilt boundary", "r²SCAN": 2.23, "PBEsol": 2.21, "RPBE": 2.06}, {"member": "Σ5 (310)[001] symmetric tilt boundary", "r²SCAN": 2.16, "PBEsol": 2.16, "RPBE": 2.03}], "agreement": {"margin": 0.05, "all methods": {"on_each_member's_sign": {"agree": 9, "disagree": 0}, "on_each_pair's_order": {"agree": 32, "disagree": 2, "too_close_to_tell": 2}}, "PBEsol against r²SCAN": {"on_each_member's_sign": {"agree": 9, "disagree": 0}, "on_each_pair's_order": {"agree": 33, "disagree": 1, "too_close_to_tell": 2}, "mean_difference": 0.129, "mean_absolute_difference_as_percent_of_the_mean_size": 5.1, "mean_absolute_difference_in_changes_between_members_as_percent_of_their_mean_size": 31.4}, "RPBE against r²SCAN": {"on_each_member's_sign": {"agree": 9, "disagree": 0}, "on_each_pair's_order": {"agree": 33, "disagree": 0, "too_close_to_tell": 3}, "mean_difference": -0.186, "mean_absolute_difference_as_percent_of_the_mean_size": 7.1, "mean_absolute_difference_in_changes_between_members_as_percent_of_their_mean_size": 15.1}}}, {"quantity": "segregation energy of the lowest state, in eV (negative where it's bound)", "methods_and_checks": ["r²SCAN forms and saddles in the DFT code, from a learned potential's search, with the other methods as single points on those structures, scaled to their own lattices. They're at 0 K, with one defect in a small periodic cell. Each activation energy counts from the lowest state in its own cell, so a boundary that binds the mover can have a higher one than the crystal and still carry more. H, B, C, N and O were made to travel only as interstitials. This sort missed its lab check, of activation energies in metals. Differences between guests in one metal were off by 0.41 eV, or 148% of their measured size. Differences between metals' self-diffusion were off by 0.50 eV, or 54% of their measured size. Most guests' measurements are of the triple product, which includes segregation, and were compared with the route's top over the guest in the perfect crystal. The median of three of our higher-energy boundaries stood for a polycrystal. Each was taken in its easiest direction, though a real polycrystal needs the harder ones too."], "members": [{"member": "Σ3 (111)[1-10] symmetric tilt boundary", "r²SCAN": -0.22, "PBEsol": -0.22, "RPBE": -0.2}, {"member": "Σ11 (113)[1-10] symmetric tilt boundary", "r²SCAN": -0.22, "PBEsol": -0.23, "RPBE": -0.21}, {"member": "Σ3 (112)[1-10] symmetric tilt boundary", "r²SCAN": -0.22, "PBEsol": -0.2, "RPBE": -0.19}, {"member": "Σ9 (221)[1-10] symmetric tilt boundary", "r²SCAN": -0.21, "PBEsol": -0.22, "RPBE": -0.2}, {"member": "Σ5 (001) twist boundary", "r²SCAN": -0.27, "PBEsol": -0.29, "RPBE": -0.25}, {"member": "Σ7 (321)[-111] symmetric tilt boundary", "r²SCAN": -0.16, "PBEsol": -0.16, "RPBE": -0.15}, {"member": "Σ9 (114)[1-10] symmetric tilt boundary", "r²SCAN": -0.46, "PBEsol": -0.49, "RPBE": -0.43}, {"member": "Σ5 (210)[001] symmetric tilt boundary", "r²SCAN": -0.21, "PBEsol": -0.2, "RPBE": -0.18}, {"member": "Σ5 (310)[001] symmetric tilt boundary", "r²SCAN": -0.25, "PBEsol": -0.23, "RPBE": -0.28}], "agreement": {"margin": 0.05, "all methods": {"on_each_member's_sign": {"agree": 9, "disagree": 0}, "on_each_pair's_order": {"agree": 12, "disagree": 0, "too_close_to_tell": 24}}, "PBEsol against r²SCAN": {"on_each_member's_sign": {"agree": 9, "disagree": 0}, "on_each_pair's_order": {"agree": 14, "disagree": 0, "too_close_to_tell": 22}, "mean_difference": -0.00222, "mean_absolute_difference_as_percent_of_the_mean_size": 5.4, "mean_absolute_difference_in_changes_between_members_as_percent_of_their_mean_size": 25.3}, "RPBE against r²SCAN": {"on_each_member's_sign": {"agree": 9, "disagree": 0}, "on_each_pair's_order": {"agree": 12, "disagree": 0, "too_close_to_tell": 24}, "mean_difference": 0.0144, "mean_absolute_difference_as_percent_of_the_mean_size": 8.6, "mean_absolute_difference_in_changes_between_members_as_percent_of_their_mean_size": 24.0}}}, {"quantity": "activation energy in the easiest direction less the perfect crystal's, in eV", "methods_and_checks": ["r²SCAN forms and saddles in the DFT code, from a learned potential's search, with the other methods as single points on those structures, scaled to their own lattices. They're at 0 K, with one defect in a small periodic cell. Each activation energy counts from the lowest state in its own cell, so a boundary that binds the mover can have a higher one than the crystal and still carry more. H, B, C, N and O were made to travel only as interstitials. This sort missed its lab check, of activation energies in metals. Differences between guests in one metal were off by 0.41 eV, or 148% of their measured size. Differences between metals' self-diffusion were off by 0.50 eV, or 54% of their measured size. Most guests' measurements are of the triple product, which includes segregation, and were compared with the route's top over the guest in the perfect crystal. The median of three of our higher-energy boundaries stood for a polycrystal. Each was taken in its easiest direction, though a real polycrystal needs the harder ones too."], "members": [{"member": "Σ3 (111)[1-10] symmetric tilt boundary", "r²SCAN": -0.57, "PBEsol": -0.57, "RPBE": -0.56}, {"member": "Σ11 (113)[1-10] symmetric tilt boundary", "r²SCAN": -1.3, "PBEsol": -1.38, "RPBE": -1.3}, {"member": "Σ3 (112)[1-10] symmetric tilt boundary", "r²SCAN": -0.83, "PBEsol": -0.98, "RPBE": -0.93}, {"member": "Σ9 (221)[1-10] symmetric tilt boundary", "r²SCAN": -1.61, "PBEsol": -1.92, "RPBE": -1.48}, {"member": "Σ5 (001) twist boundary", "r²SCAN": -1.61, "PBEsol": -1.84, "RPBE": -1.61}, {"member": "Σ7 (321)[-111] symmetric tilt boundary", "r²SCAN": -1.39, "PBEsol": -1.72, "RPBE": -1.4}, {"member": "Σ9 (114)[1-10] symmetric tilt boundary", "r²SCAN": -1.53, "PBEsol": -1.66, "RPBE": -1.48}, {"member": "Σ5 (210)[001] symmetric tilt boundary", "r²SCAN": -1.79, "PBEsol": -2.16, "RPBE": -1.75}, {"member": "Σ5 (310)[001] symmetric tilt boundary", "r²SCAN": -1.86, "PBEsol": -2.2, "RPBE": -1.78}], "agreement": {"margin": 0.05, "all methods": {"on_each_member's_sign": {"agree": 9, "disagree": 0}, "on_each_pair's_order": {"agree": 32, "disagree": 2, "too_close_to_tell": 2}}, "PBEsol against r²SCAN": {"on_each_member's_sign": {"agree": 9, "disagree": 0}, "on_each_pair's_order": {"agree": 33, "disagree": 1, "too_close_to_tell": 2}, "mean_difference": -0.216, "mean_absolute_difference_as_percent_of_the_mean_size": 15.5, "mean_absolute_difference_in_changes_between_members_as_percent_of_their_mean_size": 31.8}, "RPBE against r²SCAN": {"on_each_member's_sign": {"agree": 9, "disagree": 0}, "on_each_pair's_order": {"agree": 33, "disagree": 0, "too_close_to_tell": 3}, "mean_difference": 0.0222, "mean_absolute_difference_as_percent_of_the_mean_size": 3.4, "mean_absolute_difference_in_changes_between_members_as_percent_of_their_mean_size": 15.0}}}, {"quantity": "activation energy of that mover's dilute flux in the easiest direction less the perfect crystal's, in eV (with the segregation energy counted)", "methods_and_checks": ["r²SCAN forms and saddles in the DFT code, from a learned potential's search, with the other methods as single points on those structures, scaled to their own lattices. They're at 0 K, with one defect in a small periodic cell. Each activation energy counts from the lowest state in its own cell, so a boundary that binds the mover can have a higher one than the crystal and still carry more. H, B, C, N and O were made to travel only as interstitials. This sort missed its lab check, of activation energies in metals. Differences between guests in one metal were off by 0.41 eV, or 148% of their measured size. Differences between metals' self-diffusion were off by 0.50 eV, or 54% of their measured size. Most guests' measurements are of the triple product, which includes segregation, and were compared with the route's top over the guest in the perfect crystal. The median of three of our higher-energy boundaries stood for a polycrystal. Each was taken in its easiest direction, though a real polycrystal needs the harder ones too."], "members": [{"member": "Σ3 (111)[1-10] symmetric tilt boundary", "r²SCAN": -0.79, "PBEsol": -0.79, "RPBE": -0.76}, {"member": "Σ11 (113)[1-10] symmetric tilt boundary", "r²SCAN": -1.53, "PBEsol": -1.61, "RPBE": -1.5}, {"member": "Σ3 (112)[1-10] symmetric tilt boundary", "r²SCAN": -1.05, "PBEsol": -1.18, "RPBE": -1.12}, {"member": "Σ9 (221)[1-10] symmetric tilt boundary", "r²SCAN": -1.82, "PBEsol": -2.14, "RPBE": -1.69}, {"member": "Σ5 (001) twist boundary", "r²SCAN": -1.87, "PBEsol": -2.13, "RPBE": -1.86}, {"member": "Σ7 (321)[-111] symmetric tilt boundary", "r²SCAN": -1.56, "PBEsol": -1.88, "RPBE": -1.55}, {"member": "Σ9 (114)[1-10] symmetric tilt boundary", "r²SCAN": -1.99, "PBEsol": -2.16, "RPBE": -1.91}, {"member": "Σ5 (210)[001] symmetric tilt boundary", "r²SCAN": -2.01, "PBEsol": -2.36, "RPBE": -1.93}, {"member": "Σ5 (310)[001] symmetric tilt boundary", "r²SCAN": -2.1, "PBEsol": -2.43, "RPBE": -2.05}], "agreement": {"margin": 0.05, "all methods": {"on_each_member's_sign": {"agree": 9, "disagree": 0}, "on_each_pair's_order": {"agree": 31, "disagree": 0, "too_close_to_tell": 5}}, "PBEsol against r²SCAN": {"on_each_member's_sign": {"agree": 9, "disagree": 0}, "on_each_pair's_order": {"agree": 31, "disagree": 0, "too_close_to_tell": 5}, "mean_difference": -0.218, "mean_absolute_difference_as_percent_of_the_mean_size": 13.3, "mean_absolute_difference_in_changes_between_members_as_percent_of_their_mean_size": 28.7}, "RPBE against r²SCAN": {"on_each_member's_sign": {"agree": 9, "disagree": 0}, "on_each_pair's_order": {"agree": 32, "disagree": 0, "too_close_to_tell": 4}, "mean_difference": 0.0389, "mean_absolute_difference_as_percent_of_the_mean_size": 3.3, "mean_absolute_difference_in_changes_between_members_as_percent_of_their_mean_size": 12.5}}}]}